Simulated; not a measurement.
{"formula": "La2Mn3Si5", "space_group": "P-1", "property": "Bader charges", "method": {"name": "r²SCAN, with Bader's analysis of the density", "program": "our DFT code", "known_error": "In our tests on over 100 crystals, our DFT code's and VASP's mean charges of an element differed by 0.01 e in the median, and by about 0.3 e at most, in perchlorates, where our DFT code's match a calculation with all the electrons."}, "notes": ["Sites are numbered by element in the order of the structure's list, and are given only where an element's atoms differ by 0.05 e or more.", "A Bader charge is not an oxidation state: in a salt it's usually smaller, and in an alloy it also counts how the atoms share the space.", "Our own script averages the atoms' charges, and gives any maximum of the density on a bond between two like atoms of a non-metal or metalloid to those atoms.", "Electrons between the atoms, as in an electride, count as an atom's unless the density has a maximum there.", "The remaining notes are on the crystal's structure and ground state.", "r²SCAN can give a metal moments that are too large, or that the real one lacks, and can choose the wrong order."], "caution": "The crystal's structure or ground state is in some doubt; see the notes after the results.", "values": {"mean_charges_e": {"La": 1.43, "Mn": 0.25, "Si": -0.72}, "charges_of_unlike_sites_e": {"Mn1": 0.14, "Mn2": 0.35, "Mn3": 0.26, "Si1": -0.85, "Si2": -0.77, "Si3": -0.58, "Si4": -0.58, "Si5": -0.82}, "mean_basin_volumes_Å3": {"La": 20.8, "Mn": 13.7, "Si": 19.2}}, "structure": {"cell": {"a": 5.811, "b": 8.43, "c": 8.431, "alpha": 94.04, "beta": 109.83, "gamma": 109.75}, "sites": [["La", "2i", 0.2375, 0.3703, 0.1042], ["La", "2i", 0.261, 0.8897, 0.6377], ["Mn", "2i", 0.1004, 0.9486, 0.2407], ["Mn", "2i", 0.2439, 0.5017, 0.4995], ["Mn", "2i", 0.4078, 0.7782, 0.0459], ["Si", "2i", 0.1613, 0.5509, 0.7657], ["Si", "2i", 0.2239, 0.0037, 0.0012], ["Si", "2i", 0.2502, 0.7135, 0.2851], ["Si", "2i", 0.2518, 0.2824, 0.7165], ["Si", "2i", 0.3445, 0.2393, 0.4478]], "relaxed_in": "r²SCAN", "starting_structure": "a guess, made by putting other elements into a known structure and scaling its cell"}, "ground_state": {"method": "r²SCAN", "program": "our DFT code", "energy_above_hull_meV_per_atom": 78, "magnetic_order": "antiferromagnetic", "kind_of_order_is_decided_in_this_method": false}, "notes_on_the_results": {"notes": ["The remaining notes are on the crystal's structure and ground state.", "The crystal's relaxation began in space group Ibam with 20 atoms in the primitive cell, and didn't keep that symmetry.", "Another structure of this formula, one built by analogy with a form of Tb₂Mn₃Si₅, in space group Pnnm, lies 17 meV per atom below the crystal.", "The magnetic order is undecided, since the lowest states are too close to rank with confidence.", "Against the structure on which the magnetic orders were first compared, the lowest one's relaxation strains the crystal by up to 1.3% and shifts atoms by up to 0.17 Å."]}, "run_times": {"this_property": ["Our DFT code, r²SCAN single point with Bader charges (40 atoms, 144 k-points, spin-polarised): 6.9 min on 16 vCPUs (Intel Xeon)."]}}